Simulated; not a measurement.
{"formula": "RaSr4Cl10", "space_group": "R-3m", "property": "Bader charges", "method": {"name": "r²SCAN+rVV10, with Bader's analysis of the density", "program": "our DFT code", "known_error": "In our tests on over 100 crystals, our DFT code's and VASP's mean charges of an element differed by 0.01 e in the median, and by about 0.3 e at most, in perchlorates, where our DFT code's match a calculation with all the electrons."}, "notes": ["A Bader charge is not an oxidation state: in a salt it's usually smaller, and in an alloy it also counts how the atoms share the space.", "Our own script averages the atoms' charges, and gives any maximum of the density on a bond between two like atoms of a non-metal or metalloid to those atoms.", "The values leave out spin–orbit coupling.", "The remaining notes are on the crystal's structure and ground state.", "Nearly all the compounds of Ra from which the hull is built are copies of like elements' compounds, so a missing competing phase is likelier than usual.", "The gap of a halide in r²SCAN+rVV10 is typically 25 to 35% too narrow, by our tests."], "structure": {"cell": {"a": 5, "c": 60.965}, "sites": [["Ra", "3a", 0, 0, 0], ["Sr", "6c", 0, 0, 0.1989], ["Sr", "6c", 0, 0, 0.4033], ["Cl", "6c", 0, 0, 0.054], ["Cl", "6c", 0, 0, 0.1501], ["Cl", "6c", 0, 0, 0.2477], ["Cl", "6c", 0, 0, 0.3539], ["Cl", "6c", 0, 0, 0.4521]], "relaxed_in": "r²SCAN+rVV10", "starting_structure": "a guess, made by putting other elements into another crystal's structure, with its cell estimated from like compounds, by learned potentials and a fit to DFT's volumes"}, "values": {"mean_charges_e": {"Ra": 1.65, "Sr": 1.66, "Cl": -0.83}, "mean_basin_volumes_Å3": {"Ra": 29.5, "Sr": 18.8, "Cl": 32.2}}, "ground_state": {"method": "r²SCAN+rVV10", "program": "our DFT code", "energy_above_hull_meV_per_atom": 21, "magnetic_order": "none"}, "notes_on_the_results": {"notes": ["The basins leave out 3% of the cell, where the density is under 0.001 electrons per bohr³."]}, "run_times": {"this_property": ["Our DFT code, r²SCAN+rVV10 single point with Bader charges (15 atoms, 121 k-points): 68 s on 4 vCPUs (Intel Xeon)."]}}